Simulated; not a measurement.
{"reaction": "Si(CH3)3(N(CH3)2) + cyclo[OSiH2OSiH2OSiH2OSiH2] → Si(CH3)3(OSiH2OSiH2OSiH2OSiH2N(CH3)2)", "site": "cyclo[OSiH2OSiH2OSiH2OSiH2] stands for a siloxane ring of four Si. The surface is silica.", "what": "Exchange, which opens the ring. It breaks Si–N and Si–O, and makes Si–O and Si–N.", "about": "In area-selective deposition, unwanted growth often starts at a few sites or flaws of the surface that should stay bare. This is one first reaction at such a site, of a precursor, a fragment of one, an inhibitor, a co-reactant or a by-product. The second reactant is a small molecule that stands for one site of a surface, and its other groups only cap the bonds that would go on into the solid. It's free in the gas, so it lacks the solid's stiffness, crowding and neighbouring sites, and a cap that bends round and binds can set a value or a trend. Each molecule is taken as a monomer, though some dimerise, as many of Al's do. The entropies and rates are those of two free molecules, so they don't give a chance of sticking to a surface. The reaction was listed by rule, so the same pair may react faster in another way, and its molecules may never have been made. A complex may be held by a cap, and needn't be the lowest. Formulas show which atoms were joined at the start, and no multiple bonds.", "method": {"program": "PySCF 2.15.1, in Gaussian basis sets with density fitting. Elements beyond Kr have scalar-relativistic core potentials, and lighter ones no relativity.", "search": "The learned potential OrbMol-v2 searched each molecule's shapes, conformers and spins. It sought the path from random guesses with the bonds half made, and by drawing the free molecules together, and followed each saddle down on both sides. Isomers of one complex are taken to interconvert freely.", "structures": "The lowest few forms of each molecule and the lowest path's saddles were relaxed in ωB97X-D3(BJ), in def2-TZVP with def2-SVP on C and H. So were that path's intermediates, and the reactants' complex and the deepest one where the potential binds them by over 34 kJ/mol, in one whole spin. That functional also gave the harmonic vibrations (by finite differences), the dipoles, the Mayer bond orders and the Hirshfeld charges, whose free atoms are spherical, spin-restricted Hartree–Fock ones.", "energies": "Single points on those structures in def2-TZVPD, with no counterpoise correction. ωB97M-V is the main method, and each molecule has the spin that is lowest in it. Open shells are unrestricted, and so is a singlet saddle, pair's complex or molecule with a partly filled d shell, where ωB97X-D3(BJ) finds that lower. Those states were tested for stability only in that functional, from which the others start. The d⁰ molecules of Cr, Ru and Os were tested too, unless a doubt says otherwise, but are taken as open shells only where all four functionals prefer that by 8 kJ/mol or more, since exact exchange favours it. Other singlet molecules are restricted and untested. r²SCAN has no exact exchange, and usually puts barriers too low. Spin–orbit coupling is left out, but for the levels of free O, OH and halogen atoms, which are from separate first-order PBE0 runs in our DFT code.", "thermal_terms": "Ideal gases at 1 bar, of rigid rotors with unscaled harmonic vibrations, each in one conformer. The entropy of modes under about 100 cm⁻¹ is damped by Grimme's formula. All the methods share these terms.", "rates": "Transition-state theory from the free reactants over each saddle, with Eckart's tunnelling. That is in series with their meeting, as hard spheres 5 Å across, and with the products' parting, by detailed balance with such a meeting (or for a single product, with its falling apart at kT/h). They're forward rates, in the limit of high pressure, with any complex in a steady state. An error of 10 kJ/mol changes one eightfold at 300 °C. The shared entropies' error can be tenfold too, and isn't in the spread."}, "known_errors": ["Against measurements on small molecules, ωB97M-V missed three of our five marks. Its reaction enthalpies are off by 7 kJ/mol on average (8%) in 27 cases with no transition metal, which passed, and by 20 (24%) in 14 with one, which missed. Its 16 rates of abstraction are off threefold on average, which passed. Its 12 other rates are off twentyfold, and their changes between like cases by 106%, which missed. The worst are its only two of transition metals: Ti(NMe2)4 with NH3 is ten million times too slow, for no known reason, and Fe(CO)4 with H2, which changes spin, 20,000 times too fast. Its 20 activation energies are off by 7 kJ/mol (42%), which missed. In that order CCSD(T), which lacks that Ti case, is off by 6%, 16%, elevenfold, eightfold and 21%. Four more cases have no calculated rate. Nearly all the rates are of silanes and germanes, and none is of Mo, W, Ru, Rh or Ir, nor of an exchange between centres, a silylation, an addition to an oxo or a transfer of O.", "In 47 random cases with a rate, most of them small, a separate search from other random starts gave one over ten times higher in 1 (2%), by 300,000 times, and over ten times lower in 2.", "DFT refines only the potential's lowest saddle for a stage, unless that fails. ", "No site's model was checked against a measurement on a surface. So a small difference between two sites may be chance."], "molecules": {"Si(CH3)3(N(CH3)2)": {"spin": "singlet", "reacting_bonds": ["Si–N 1.74 Å, order 1.07"], "charges_e": ["Si +0.41"], "dipole_D": 0.31, "symmetry_number": 1}, "cyclo[OSiH2OSiH2OSiH2OSiH2]": {"spin": "singlet", "reacting_bonds": ["Si–O 1.63 Å, order 1.12"], "charges_e": ["Si +0.50"], "dipole_D": 0.0, "symmetry_number": 4}, "Si(CH3)3(OSiH2OSiH2OSiH2OSiH2N(CH3)2)": {"spin": "singlet", "reacting_bonds": ["Si–O 1.66 Å, order 1.02", "Si–N 1.70 Å, order 1.21"], "charges_e": ["Si +0.45", "Si +0.43"], "dipole_D": 1.23, "symmetry_number": 1}}, "the_parted_bond_in_the_product": "Si–N 4.72 Å, order 0.00", "reaction_enthalpy_at_298_K_kJ_mol": {"ωB97M-V": -36.6, "PW6B95-D3(BJ)": -43.1, "PBE0-D3(BJ)": -37.2, "r²SCAN-D4": -35.4, "range": "7.7 kJ/mol, 20% of their mean size", "signs": "agree"}, "of_which_zero_point_kJ_mol": 4.7, "reaction_entropy_at_298_K_J_mol_K": -178.5, "ωB97M-V_reaction_free_energy_at_1_bar_kJ_mol": {"100 °C": 31.0, "200 °C": 50.0, "300 °C": 69.0, "400 °C": 88.0}, "paths": [{"whole_spin": "singlet", "tries": 128, "path": "The lowest found. A lower one may exist.", "stages": [{"saddle_between": "the reactants' complex and the product, by descents on the potential, whose saddle is like this one", "imaginary_mode_cm-1": "100i", "enthalpy_over_the_free_reactants_at_298_K_kJ_mol": {"ωB97M-V": 90.6, "PW6B95-D3(BJ)": 84.6, "PBE0-D3(BJ)": 91.7, "r²SCAN-D4": 95.9, "range": "11.3 kJ/mol, 12% of their mean size", "signs": "agree"}, "of_which_zero_point_kJ_mol": 13.1, "entropy_at_298_K_J_mol_K": -239.0, "parting": ["Si–N 1.99 Å, order 0.64", "Si–O 1.92 Å, order 0.58"], "forming": ["Si–O 1.93 Å, order 0.57", "Si–N 1.86 Å, order 0.76"], "charge_on_the_first_reactants_atoms_e": 0.21, "structure_Å": "C 0.00 0.00 0.00; H 0.84 0.19 0.68; H -0.11 -1.09 -0.13; H -0.92 0.40 0.45; N 0.26 0.65 -1.31; C -0.94 0.53 -2.17; H -1.75 1.15 -1.78; H -0.69 0.86 -3.18; H -1.27 -0.52 -2.21; Si 0.92 2.51 -1.07; C -0.62 2.98 -0.03; H -0.74 4.07 -0.14; H -1.58 2.52 -0.30; H -0.45 2.80 1.05; C 2.09 3.64 -0.09; H 2.96 3.98 -0.68; H 1.55 4.54 0.24; H 2.48 3.15 0.82; C 0.65 3.22 -2.78; H 1.01 2.56 -3.59; H -0.41 3.43 -2.97; H 1.20 4.17 -2.87; O 2.27 0.10 -3.54; Si 1.70 -0.26 -2.04; H 0.83 -1.44 -2.43; H 2.62 -0.96 -1.10; O 2.46 1.39 -1.40; Si 4.02 1.76 -1.76; H 4.69 0.50 -2.17; H 4.70 2.34 -0.59; O 4.08 2.85 -2.97; Si 3.95 3.09 -4.57; H 3.21 4.35 -4.79; H 5.31 3.16 -5.16; O 3.15 1.87 -5.31; Si 2.27 0.52 -5.10; H 2.88 -0.56 -5.91; H 0.88 0.79 -5.55"}], "lowest_complexes_found": [{"what": "the reactants' complex", "enthalpy_over_the_free_reactants_at_298_K_kJ_mol": {"ωB97M-V": -22.3, "PW6B95-D3(BJ)": -21.4, "PBE0-D3(BJ)": -20.0, "r²SCAN-D4": -17.6, "range": "4.7 kJ/mol, 23% of their mean size", "signs": "agree"}, "entropy_at_298_K_J_mol_K": -213.5, "parting": ["Si–N 1.80 Å, order 0.85", "Si–O 1.66 Å, order 0.99"], "forming": ["Si–O 3.10 Å, order 0.00", "Si–N 2.26 Å, order 0.36"], "charge_on_the_first_reactants_atoms_e": 0.23}]}], "rates": {"°C": [100, 200, 300, 400], "log10_rate_constant_cm3_per_molecule_and_s": {"ωB97M-V": [-31.5, -28.6, -26.7, -25.3], "PW6B95-D3(BJ)": [-30.7, -27.9, -26.1, -24.8], "PBE0-D3(BJ)": [-31.7, -28.7, -26.8, -25.3], "r²SCAN-D4": [-32.3, -29.2, -27.1, -25.7], "range": [1.6, 1.3, 1.0, 0.9]}, "ωB97M-V_log10_chance_per_collision": [-21.9, -19.1, -17.2, -15.8], "ωB97M-V_limited_at_300_°C_by": "a saddle", "ωB97M-V_tunnelling_factor_at_the_highest_saddle": [1.0, 1.0, 1.0, 1.0]}, "run_times": ["search over shapes, conformers and spins, with the learned potential OrbMol-v2, 2 runs (16 to 22 atoms): 26 to 74 s each on 4 vCPUs (AMD EPYC, Intel Xeon).", "ωB97X-D3(BJ) relaxations and vibrations, and single points in four functionals, in PySCF (22 atoms): 660 s on 8 vCPUs (AMD EPYC).", "ωB97X-D3(BJ) relaxations and vibrations, and single points in four functionals, in PySCF (16 atoms): 630 s on 16 vCPUs (AMD EPYC).", "search over shapes, conformers and spins, with the learned potential OrbMol-v2 (38 atoms): 383 s on 16 vCPUs (AMD EPYC).", "ωB97X-D3(BJ) relaxations and vibrations, and single points in four functionals, in PySCF (38 atoms): 6,688 s on 32 vCPUs (AMD EPYC).", "search for a reaction's path, with the learned potential OrbMol-v2, 2 runs (38 atoms): 1,952 to 2,566 s each on 16 vCPUs (AMD EPYC).", "ωB97X-D3(BJ) saddle search and vibrations, and single points in four functionals, in PySCF (38 atoms): 7,702 s on 32 vCPUs (AMD EPYC).", "ωB97X-D3(BJ) relaxation of a complex, its vibrations, and single points in four functionals, in PySCF (38 atoms): 7,046 s on 32 vCPUs (AMD EPYC)."]}